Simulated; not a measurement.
{"formula": "KLa2RuO6", "space_group": "P2_1/c", "property": "magnetic ground state among collinear orders", "method": {"name": "r²SCAN", "program": "dft", "known_error": "On insulators without a U in our tests, it told rightly whether a magnet has a net moment or is an antiferromagnet in 124 of 135, missed measured ordered moments by 0.4 μB on average, and gave an order to 9 of 22 that really have none. Its competing phases and elements may have used any of our builds. Put on one zero, their energies agreed within 0.13 meV per atom in nine of ten, but about one magnetic run in fifty ended in another state."}, "notes": ["The moments are spins alone, and a site's is that within a sphere whose radius is about 0.4 of its atom's shortest bond. That holds only a third to three quarters of a 4d or 5d ion's spin.", "A label such as O1 counts that element's sites, in the structure's order."], "caution": "Some of these results are doubtful; see the notes after them.", "values": {"magnetic_order": "antiferromagnetic", "kind_of_order_is_decided_in_this_method": true, "net_moment_μB_per_formula_unit": 0.0, "site_moments_μB": {"Ru": [1.6, -1.6], "O1": [0.13, -0.13], "O2": [0.1, -0.1], "O3": [0.1, -0.1]}, "list_of_orders": [{"order": "the ground state's order (spins opposed in all of the Ru–Ru pairs at 5.68 Å, none at 5.88 Å and none at 6.24 Å)", "energy_meV_per_magnetic_atom": -5.8}, {"order": "spins opposed in none of the Ru–Ru pairs at 5.68 Å, all at 5.88 Å and none at 6.24 Å", "energy_meV_per_magnetic_atom": -4.8}, {"order": "spins opposed in all of the Ru–Ru pairs at 5.68 Å, half at 5.88 Å and all at 6.24 Å", "energy_meV_per_magnetic_atom": -4.1}, {"order": "spins opposed in all of the Ru–Ru pairs at 5.68 Å, half at 5.88 Å and none at 6.24 Å", "energy_meV_per_magnetic_atom": -3.8}, {"order": "parallel spins", "energy_meV_per_magnetic_atom": 0}]}, "structure": {"cell": {"a": 5.685, "b": 6.244, "c": 9.967, "beta": 123.04}, "sites": [["K", "2a", 0, 0, 0], ["La", "4e", 0.2165, 0.0551, 0.7345], ["Ru", "2d", 0.5, 0, 0.5], ["O", "4e", 0.1717, 0.1534, 0.4626], ["O", "4e", 0.2562, 0.746, 0.399], ["O", "4e", 0.4253, 0.0934, 0.2918]], "relaxed_in": "r²SCAN", "starting_structure": "a guess, made by putting other elements into a known structure and scaling its cell"}, "ground_state": {"method": "r²SCAN", "program": "dft", "energy_above_hull_meV_per_atom": 30}, "notes_on_the_results": {"notes": ["By their coarse meshes of k-points, the list's energies can be several meV off.", "The crystal's relaxation moved far from the starting structure.", "Spins are opposed in all of the Ru–Ru pairs at 5.68 Å and in none at 5.88 Å. The spins form alternating (100) layers, 4.8 Å apart.", "This is the lowest state found from nine collinear starts. The list's distances and energies, per Ru, are from rougher runs with fewer k-points, on the structure relaxed from parallel spins. With the full k-points, and relaxed only where that promised a gain, this state lies 5.8 meV per Ru below parallel spins. Relaxing this order promised next to no gain, so its structure is the one to which the parallel start relaxed. The list leaves out further states, from −3.5 up.", "Without a U, the gap in r²SCAN of a compound with moments on an open d shell can be several times too narrow.", "The ground state leaves out spin–orbit coupling, which is strong on Ru, and can change or remove the moments, and with them the order and any gap."]}}